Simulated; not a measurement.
{"material": "C2/m ZnV₂O₆(001) on P-3m1 SrMg₂Bi₂(0001)", "family": "junctions of semiconductors and insulators", "design": {"substrate": "SrMg2Bi2", "film": "ZnV2O6", "fit": 1}, "method": "One abrupt interface between two stoichiometric slabs in vacuum, at 0 K, with the film strained to the substrate. Indices are on the axes of each space group's standard setting. Each crystal was relaxed beforehand in r²SCAN+rVV10 in VASP. The learned potential PET-MAD ranked its faces and endings, and with D3 chose the arrangement, and but for magnetic metals and some other magnets set the film's thinning and inner displacements and each slab's far face, which DFT holds as they are. r²SCAN+rVV10 in our DFT code (PAW, 480 eV, dipole correction) relaxed up to 6 Å on each side of the interface, and the same atoms of each slab alone, for up to three pairs of endings. The values are those of the pair with the highest work of separation less the cost of its two cuts, which is the potential's less what the bare slabs gain in DFT. Band edges are those of the unstrained bulk crystals in HSE06, plus any spin–orbit shift, lined up by the atoms' potentials in each slab's middle, and followed to the interface along any field there. The spin–orbit shifts of SrMg₂Bi₂ are HSE06's own, on that build. They're how far the whole zone's edges move, against the mean potential, when the coupling is turned on. The spin–orbit shifts of ZnV₂O₆ are from r²SCAN in VASP.", "check_against_measurements": {"summary": "The valence offsets were compared with published measurements on 103 pairs, whatever face was measured, and the conduction offsets on 40, many of them derived from measured gaps. They were 0.91 and 0.93 eV off (root mean square). Half of the valence offsets were within 0.38 eV, but 19 missed by over 1 eV, and the worst by 3.9 eV. Sorted afterwards, those with a face that is said to be made neutral by a partly filled plane, or with a warning of a field, did no better than predicting no change, and those with a gap of over 6 eV were about 1.2 eV off. The work and the dipole are unchecked. About a fifth of the library was added after this comparison: most of its magnets, ordered alloys and semimetals, every crystal of over 24 atoms, and those with Pr, Nd or a noble gas.", "properties": {"valence offset": {"bar": "missed, with a mean error in a change of 0.92 eV, against a bar of 0.35 and 1.76 for predicting no change", "least_change_taken_as_resolved": "0.95 eV"}, "conduction offset": {"bar": "missed, with a mean error in a change of 0.70 eV, against a bar of 0.35 and 1.42 for predicting no change", "least_change_taken_as_resolved": "0.95 eV"}}}, "known_limit": "Our DFT code often warns that a k-mesh, which is shifted off Γ, lacks the crystal's symmetry. For 107 bulk crystals with that warning, the HSE06 gaps were within 0.1 eV of VASP's. Its effect on the slabs is untested.", "warnings": ["Nothing tests how far the two crystals would react in time, or whether this interface could be grown. Other faces, endings or oxygen contents can give very different values."], "caution": "Some of these results are doubtful; see the notes after them.", "substrate": {"formula": "SrMg2Bi2", "space_group": "P-3m1", "lattice_lengths_A": [4.796, 4.796, 7.939], "face": "(0001)", "cells_in_the_ending": 1, "outer_planes_before_relaxing": "Mg, Bi at 1.0 Å, Sr at 3.0 Å", "on_the_relaxed_bare_face": "each element's outermost atom lies at a depth of 0.0 Å for Mg, 0.6 Å for Bi and 2.7 Å for Sr", "hse06_gap_eV": 0.48, "r2scan_rvv10_gap_without_spin_orbit_coupling_eV": 1.14, "spin_orbit_coupling_included": true, "bare_ionisation_energy_eV": 3.39, "bare_electron_affinity_eV": 2.91}, "film": {"formula": "ZnV2O6", "space_group": "C2/m", "lattice_lengths_A": [9.21, 3.495, 6.505], "face": "(001)", "cells_in_the_ending": 1, "outer_planes_before_relaxing": "O, V at 0.5 Å, O at 0.9 Å, O at 2.0 Å", "on_the_relaxed_bare_face": "each element's outermost atom lies at a depth of 0.0 Å for O, 0.7 Å for V and 2.9 Å for Zn", "note": "The lattice lengths are the unstrained crystal's, and the bare levels the strained film's.", "hse06_gap_eV": 3.56, "r2scan_rvv10_gap_without_spin_orbit_coupling_eV": 2.41, "spin_orbit_coupling_included": true, "bare_ionisation_energy_eV": 7.8, "bare_electron_affinity_eV": 4.24}, "fit": "5 cells of ZnV₂O₆(001) on 4 of SrMg₂Bi₂(0001), with [1-50] along [11-20], in 79.7 Å² and 240 atoms; the film is strained by +4.2% and −4.9% in the plane and +1.3% along its normal", "values": {"valence_offset_eV": -3.63, "conduction_offset_eV": -0.55, "work_of_separation_J_per_m2": 0.73, "shortest_distance_across_A": 2.0, "interface_dipole_eV": 0.78, "alignment": "a broken gap (type III), with the lower conduction edge in ZnV₂O₆ and the higher valence edge in SrMg₂Bi₂"}, "standard_errors": {}, "definitions": {"valence_offset_eV": "The film's valence edge less the substrate's.", "conduction_offset_eV": "The film's conduction edge less the substrate's.", "work_of_separation_J_per_m2": "The energy to part the interface into two relaxed slabs, with the film still strained.", "shortest_distance_across_A": "The shortest distance between an atom of the substrate and one of the film.", "interface_dipole_eV": "How far joining raises the film's levels against the substrate's, from where a common vacuum level puts them."}, "search": ["the learned potential PET-MAD, with D3's dispersion, relaxed 32 placings, and has a work of separation of 0.76 J/m² for this one", "SrMg₂Bi₂ ends, before relaxing and in one cell of its face, in Mg, Bi at 1.0 Å, Sr at 3.0 Å", "ZnV₂O₆ ends, before relaxing and in one cell of its face, in O, V at 0.5 Å, O at 0.9 Å, O at 2.0 Å"], "other_endings": [], "bonding": "shortest distance across 2.00 Å (O–Mg, the film's atom first); contacts within 1.17 times their covalent radii and 0.7 Å of both atoms' shortest: O–Mg 8.8 per nm² at 2.00–2.23 Å, V–Mg 1.3 per nm² at 2.84 Å, V–Bi 2.5 per nm² at 2.92–2.98 Å", "structure": {"cell_A": [[9.592, 0.0, 0.0], [-4.796, 8.307, 0.0], [0.0, 0.0, 60.48]], "symbols": "Mg Bi Sr Bi Mg Mg Bi Sr Bi Mg Mg Bi Sr Bi Mg Mg Bi Sr Bi Mg Mg Bi Sr Bi Mg Mg Bi Sr Bi Mg Mg Bi Sr Bi Mg Mg Bi Sr Bi Mg Mg Bi Sr Bi Mg Mg Bi Sr Bi Mg Mg Bi Sr Bi Mg Mg Bi Sr Bi Mg O V O O Zn O O V O O V O O Zn O O V O O V O O Zn O O V O O V O O Zn O O V O O V O O Zn O O V O O V O O Zn O O V O O V O O Zn O O V O O V O O Zn O O V O O V O O Zn O O V O O V O O Zn O O V O O V O O Zn O O V O O V O O Zn O O V O O V O O Zn O O V O O V O O Zn O O V O O V O O Zn O O V O O V O O Zn O O V O O V O O Zn O O V O O V O O Zn O O V O O V O O Zn O O V O O V O O Zn O O V O", "substrate_atoms": 60, "positions_from_the_learned_potential_A": [[2.4, 1.39, 6.61], [-0.0, 2.77, 7.18], [0.0, 0.0, 9.31], [2.4, 1.38, 11.34], [-0.0, 2.77, 12.3], [2.4, 1.38, 14.29], [-0.0, 2.77, 15.25], [0.0, 0.0, 17.27], [2.4, 1.38, 19.28], [-0.0, 2.77, 20.24], [2.4, 1.38, 22.23], [-0.0, 2.77, 23.19], [4.85, 8.17, 25.32], [2.29, 1.55, 27.21], [-0.14, 2.83, 27.82], [-0.0, 5.54, 6.61], [-2.4, 6.92, 7.18], [-2.39, 4.16, 9.31], [-0.0, 5.54, 11.34], [-2.4, 6.92, 12.3], [-0.0, 5.54, 14.29], [-2.4, 6.92, 15.25], [7.19, 4.15, 17.27], [-0.0, 5.54, 19.28], [-2.4, 6.92, 20.24], [-0.0, 5.54, 22.23], [-2.4, 6.92, 23.19], [-2.36, 4.11, 25.17], [-0.1, 5.65, 27.15], [-2.1, 7.31, 28.62], [7.19, 1.39, 6.61], [4.8, 2.77, 7.18], [4.8, 0.0, 9.31], [7.19, 1.38, 11.34], [4.8, 2.77, 12.3], [7.19, 1.38, 14.29], [4.8, 2.77, 15.25], [4.8, -0.0, 17.27], [7.19, 1.38, 19.28], [4.8, 2.77, 20.24], [7.19, 1.38, 22.23], [4.8, 2.77, 23.19], [4.71, 0.06, 25.27], [7.21, 1.26, 27.01], [5.88, 2.84, 28.93], [4.79, 5.54, 6.61], [2.4, 6.92, 7.18], [2.4, 4.16, 9.31], [4.8, 5.54, 11.34], [2.4, 6.92, 12.3], [4.8, 5.54, 14.29], [2.4, 6.92, 15.25], [2.4, 4.15, 17.27], [4.8, 5.54, 19.28], [2.4, 6.92, 20.24], [4.8, 5.54, 22.23], [2.4, 6.92, 23.19], [2.38, 4.23, 25.28], [4.97, 5.26, 27.31], [2.43, 6.78, 28.06], [-1.46, 3.15, 53.87], [-0.13, 2.12, 53.14], [0.05, 5.76, 52.6], [0.37, 2.98, 51.79], [-0.53, 4.75, 51.0], [1.5, 4.95, 50.26], [-1.08, 3.79, 49.35], [7.71, 2.42, 48.87], [-0.54, 1.41, 48.18], [1.06, 4.16, 47.61], [-0.49, 4.81, 46.94], [-1.32, 3.43, 46.52], [-0.04, 5.54, 45.5], [7.75, 2.48, 44.86], [0.2, 2.73, 44.21], [1.47, 4.84, 43.2], [0.64, 3.46, 42.77], [-0.9, 4.11, 42.1], [-0.26, 1.88, 41.53], [7.79, 2.53, 40.87], [1.2, 4.47, 40.45], [-1.36, 3.26, 39.43], [0.68, 3.52, 38.78], [-0.16, 5.44, 38.14], [0.15, 2.56, 37.13], [0.29, 6.17, 36.7], [1.62, 5.15, 36.03], [-0.63, 4.58, 35.32], [0.74, 3.57, 34.75], [-0.03, 2.16, 34.3], [1.23, 4.27, 33.3], [0.3, 6.13, 32.79], [-1.5, 3.11, 32.0], [-0.3, 5.34, 31.06], [-1.05, 3.94, 30.63], [0.16, 2.85, 29.79], [5.26, 4.81, 53.87], [6.58, 3.78, 53.14], [-2.82, 7.43, 52.6], [-2.51, 4.64, 51.79], [-3.4, 6.41, 51.0], [-1.38, 6.61, 50.26], [5.63, 5.45, 49.35], [4.84, 4.08, 48.87], [6.17, 3.07, 48.18], [-1.82, 5.82, 47.61], [-3.37, 6.47, 46.94], [5.4, 5.09, 46.52], [-2.92, 7.2, 45.5], [4.87, 4.14, 44.86], [6.91, 4.39, 44.21], [-1.41, 6.5, 43.2], [-2.23, 5.13, 42.77], [5.81, 5.77, 42.1], [6.45, 3.54, 41.53], [4.91, 4.19, 40.87], [-1.67, 6.13, 40.45], [5.35, 4.92, 39.43], [-2.2, 5.18, 38.78], [-3.04, 7.1, 38.14], [6.87, 4.22, 37.13], [-2.59, 7.83, 36.7], [-1.26, 6.81, 36.03], [-3.5, 6.24, 35.44], [-2.19, 5.26, 34.72], [6.58, 3.91, 34.21], [-1.78, 6.1, 33.3], [-2.53, 7.87, 32.6], [4.99, 4.81, 31.51], [-3.08, 6.87, 30.36], [5.48, 5.57, 30.11], [6.99, 4.28, 29.78], [2.38, 6.47, 53.87], [3.7, 5.44, 53.14], [8.69, 0.78, 52.6], [4.21, 6.31, 51.79], [3.31, 8.07, 51.0], [-4.25, 8.27, 50.26], [2.76, 7.11, 49.35], [1.96, 5.74, 48.87], [3.29, 4.73, 48.18], [4.89, 7.48, 47.61], [3.35, 8.13, 46.94], [2.52, 6.75, 46.52], [8.59, 0.55, 45.5], [2.0, 5.8, 44.86], [4.03, 6.05, 44.21], [-4.28, 8.16, 43.2], [4.48, 6.79, 42.77], [2.94, 7.43, 42.1], [3.58, 5.2, 41.53], [2.03, 5.85, 40.87], [5.04, 7.79, 40.45], [2.48, 6.58, 39.43], [4.52, 6.85, 38.78], [8.47, 0.45, 38.14], [3.99, 5.88, 37.13], [-0.67, 1.18, 36.7], [0.66, 0.17, 36.03], [3.24, 7.92, 35.32], [4.58, 6.9, 34.71], [3.83, 5.51, 34.25], [5.13, 7.64, 33.28], [-0.35, 1.26, 32.66], [2.35, 6.33, 32.13], [8.31, 0.44, 31.23], [2.76, 7.33, 30.86], [3.75, 6.45, 29.75], [1.42, 1.49, 53.87], [2.74, 0.45, 53.14], [2.93, 4.1, 52.6], [3.25, 1.32, 51.79], [2.35, 3.09, 51.0], [4.38, 3.29, 50.26], [1.8, 2.13, 49.35], [1.0, 0.76, 48.87], [-2.46, 8.05, 48.18], [3.93, 2.5, 47.61], [2.39, 3.15, 46.94], [1.56, 1.77, 46.52], [2.83, 3.87, 45.5], [1.04, 0.82, 44.86], [3.08, 1.07, 44.21], [4.35, 3.18, 43.2], [3.52, 1.8, 42.77], [1.98, 2.45, 42.1], [2.62, 0.22, 41.53], [1.07, 0.87, 40.87], [4.08, 2.81, 40.45], [1.52, 1.59, 39.43], [3.56, 1.86, 38.78], [2.72, 3.77, 38.14], [3.03, 0.9, 37.13], [3.16, 4.51, 36.7], [4.5, 3.49, 36.03], [2.28, 2.94, 35.41], [3.62, 1.96, 34.72], [2.79, 0.62, 34.24], [4.1, 2.75, 33.28], [3.23, 4.48, 32.59], [1.46, 1.17, 31.57], [2.71, 3.37, 30.64], [1.86, 2.08, 30.16], [3.38, 0.68, 29.76], [-0.5, 8.14, 53.87], [0.83, 7.1, 53.14], [5.81, 2.44, 52.6], [1.33, 7.97, 51.79], [5.23, 1.43, 51.0], [7.26, 1.62, 50.26], [4.67, 0.47, 49.35], [-0.92, 7.4, 48.87], [0.41, 6.39, 48.18], [6.81, 0.84, 47.61], [5.27, 1.49, 46.94], [4.44, 0.11, 46.52], [5.71, 2.21, 45.5], [-0.88, 7.46, 44.86], [1.16, 7.72, 44.21], [7.23, 1.52, 43.2], [6.4, 0.14, 42.77], [4.85, 0.79, 42.1], [0.7, 6.86, 41.53], [-0.85, 7.51, 40.87], [6.96, 1.15, 40.45], [-0.4, 8.24, 39.43], [6.43, 0.2, 38.78], [5.6, 2.11, 38.14], [1.11, 7.54, 37.13], [6.04, 2.85, 36.7], [7.37, 1.83, 36.03], [5.1, 1.26, 35.44], [6.43, 0.24, 34.77], [0.84, 7.13, 34.38], [6.74, 1.02, 33.34], [6.09, 2.82, 32.62], [-0.45, 8.08, 32.08], [5.52, 2.03, 30.77], [4.83, 0.47, 30.65], [1.27, 7.69, 29.89]], "relaxed_positions_A": [[2.4, 1.39, 6.61], [-0.0, 2.77, 7.18], [0.0, 0.0, 9.31], [2.4, 1.38, 11.34], [0.0, 2.77, 12.3], [2.4, 1.38, 14.29], [0.0, 2.77, 15.25], [0.0, 0.0, 17.27], [2.4, 1.38, 19.28], [0.0, 2.77, 20.24], [2.4, 1.38, 22.23], [0.0, 2.77, 23.19], [4.83, 8.25, 25.29], [2.35, 1.63, 27.28], [-0.15, 2.81, 27.83], [-0.0, 5.54, 6.61], [-2.4, 6.92, 7.18], [-2.39, 4.16, 9.31], [0.0, 5.54, 11.34], [-2.4, 6.92, 12.3], [0.0, 5.54, 14.29], [-2.4, 6.92, 15.25], [7.19, 4.15, 17.27], [0.0, 5.54, 19.28], [-2.4, 6.92, 20.24], [0.0, 5.54, 22.23], [-2.4, 6.92, 23.19], [-2.36, 4.1, 25.16], [-0.14, 5.64, 27.25], [-2.15, 7.34, 28.65], [7.19, 1.39, 6.61], [4.8, 2.77, 7.18], [4.8, 0.0, 9.31], [7.19, 1.38, 11.34], [4.8, 2.77, 12.3], [7.19, 1.38, 14.29], [4.8, 2.77, 15.25], [4.8, 0.0, 17.27], [7.19, 1.38, 19.28], [4.8, 2.77, 20.24], [7.19, 1.38, 22.23], [4.8, 2.77, 23.19], [4.74, 0.02, 25.24], [7.19, 1.24, 27.08], [5.87, 2.87, 28.94], [4.79, 5.54, 6.61], [2.4, 6.92, 7.18], [2.4, 4.16, 9.31], [4.8, 5.54, 11.34], [2.4, 6.92, 12.3], [4.8, 5.54, 14.29], [2.4, 6.92, 15.25], [2.4, 4.15, 17.27], [4.8, 5.54, 19.28], [2.4, 6.92, 20.24], [4.8, 5.54, 22.23], [2.4, 6.92, 23.19], [2.34, 4.27, 25.25], [5.0, 5.33, 27.36], [2.4, 6.77, 28.14], [-1.46, 3.13, 53.85], [-0.14, 2.1, 53.12], [0.05, 5.75, 52.59], [0.36, 2.97, 51.77], [-0.54, 4.74, 50.98], [1.49, 4.93, 50.24], [-1.09, 3.78, 49.33], [7.71, 2.4, 48.85], [-0.55, 1.39, 48.16], [1.05, 4.14, 47.59], [-0.5, 4.79, 46.92], [-1.32, 3.41, 46.5], [-0.05, 5.52, 45.48], [7.74, 2.46, 44.84], [0.19, 2.71, 44.19], [1.46, 4.82, 43.18], [0.64, 3.45, 42.75], [-0.91, 4.09, 42.09], [-0.27, 1.86, 41.52], [7.78, 2.51, 40.85], [1.2, 4.46, 40.43], [-1.37, 3.24, 39.41], [0.67, 3.51, 38.77], [-0.17, 5.42, 38.12], [0.15, 2.54, 37.11], [0.28, 6.15, 36.68], [1.61, 5.14, 36.02], [-0.63, 4.58, 35.32], [0.72, 3.55, 34.72], [-0.06, 2.14, 34.29], [1.21, 4.25, 33.28], [0.33, 6.16, 32.76], [-1.49, 3.11, 31.97], [-0.28, 5.36, 31.05], [-1.04, 3.97, 30.61], [0.19, 2.86, 29.81], [5.25, 4.8, 53.85], [6.57, 3.76, 53.12], [-2.83, 7.41, 52.59], [-2.52, 4.63, 51.77], [-3.41, 6.4, 50.98], [-1.38, 6.59, 50.24], [5.63, 5.44, 49.33], [4.83, 4.06, 48.85], [6.16, 3.05, 48.16], [-1.83, 5.81, 47.59], [-3.37, 6.45, 46.92], [5.39, 5.07, 46.5], [-2.93, 7.18, 45.48], [4.87, 4.13, 44.84], [6.9, 4.38, 44.19], [-1.41, 6.48, 43.18], [-2.24, 5.11, 42.75], [5.8, 5.75, 42.09], [6.45, 3.53, 41.52], [4.9, 4.17, 40.85], [-1.68, 6.12, 40.43], [5.35, 4.9, 39.41], [-2.21, 5.17, 38.77], [-3.04, 7.08, 38.12], [6.86, 4.2, 37.11], [-2.6, 7.81, 36.68], [-1.27, 6.8, 36.02], [-3.5, 6.24, 35.4], [-2.2, 5.23, 34.68], [6.58, 3.87, 34.21], [-1.79, 6.05, 33.27], [-2.52, 7.83, 32.48], [5.06, 4.73, 31.62], [-3.03, 6.88, 30.46], [5.53, 5.57, 30.22], [6.97, 4.32, 29.8], [2.37, 6.46, 53.85], [3.7, 5.42, 53.12], [8.68, 0.76, 52.59], [4.2, 6.29, 51.77], [3.3, 8.06, 50.98], [-4.26, 8.25, 50.24], [2.75, 7.1, 49.33], [1.95, 5.72, 48.85], [3.28, 4.71, 48.16], [4.88, 7.47, 47.59], [3.34, 8.12, 46.92], [2.51, 6.74, 46.5], [8.58, 0.53, 45.48], [1.99, 5.79, 44.84], [4.03, 6.04, 44.19], [-4.29, 8.15, 43.18], [4.47, 6.77, 42.75], [2.93, 7.42, 42.09], [3.57, 5.19, 41.52], [2.02, 5.84, 40.85], [5.03, 7.78, 40.43], [2.47, 6.56, 39.41], [4.51, 6.83, 38.77], [8.47, 0.43, 38.12], [3.98, 5.87, 37.11], [-0.68, 1.17, 36.68], [0.65, 0.15, 36.02], [3.24, 7.92, 35.3], [4.57, 6.88, 34.66], [3.81, 5.48, 34.24], [5.12, 7.6, 33.24], [-0.29, 1.29, 32.6], [2.35, 6.32, 32.17], [8.34, 0.45, 31.21], [2.8, 7.32, 30.89], [3.81, 6.39, 29.83], [1.41, 1.47, 53.85], [2.74, 0.44, 53.12], [2.92, 4.09, 52.59], [3.24, 1.3, 51.77], [2.34, 3.07, 50.98], [4.37, 3.27, 50.24], [1.79, 2.11, 49.33], [0.99, 0.74, 48.85], [-2.47, 8.03, 48.16], [3.93, 2.48, 47.59], [2.38, 3.13, 46.92], [1.55, 1.75, 46.5], [2.83, 3.86, 45.48], [1.03, 0.8, 44.84], [3.07, 1.05, 44.19], [4.34, 3.16, 43.18], [3.51, 1.79, 42.75], [1.97, 2.43, 42.09], [2.61, 0.2, 41.52], [1.06, 0.85, 40.85], [4.07, 2.79, 40.43], [1.51, 1.58, 39.41], [3.55, 1.85, 38.77], [2.71, 3.76, 38.12], [3.02, 0.88, 37.11], [3.16, 4.49, 36.68], [4.49, 3.47, 36.02], [2.27, 2.92, 35.39], [3.59, 1.91, 34.68], [2.77, 0.56, 34.21], [4.06, 2.71, 33.26], [3.22, 4.46, 32.52], [1.5, 1.18, 31.57], [2.73, 3.44, 30.67], [1.87, 2.14, 30.18], [3.42, 0.65, 29.75], [-0.5, 8.12, 53.85], [0.82, 7.08, 53.12], [5.8, 2.42, 52.59], [1.32, 7.95, 51.77], [5.22, 1.41, 50.98], [7.25, 1.61, 50.24], [4.67, 0.45, 49.33], [-0.93, 7.38, 48.85], [0.41, 6.37, 48.16], [6.8, 0.82, 47.59], [5.26, 1.47, 46.92], [4.43, 0.09, 46.5], [5.7, 2.2, 45.48], [-0.89, 7.45, 44.84], [1.15, 7.7, 44.19], [7.22, 1.5, 43.18], [6.39, 0.12, 42.75], [4.85, 0.77, 42.09], [0.69, 6.85, 41.52], [-0.85, 7.5, 40.85], [6.95, 1.13, 40.43], [-0.41, 8.22, 39.41], [6.43, 0.18, 38.77], [5.59, 2.1, 38.12], [1.11, 7.53, 37.11], [6.03, 2.83, 36.68], [7.37, 1.81, 36.02], [5.1, 1.26, 35.42], [6.43, 0.23, 34.74], [0.83, 7.12, 34.39], [6.7, 1.01, 33.31], [6.07, 2.87, 32.54], [-0.43, 8.05, 32.07], [5.55, 1.99, 30.76], [4.86, 0.43, 30.63], [1.33, 7.63, 29.89]], "largest_force_eV_per_A": 0.038}, "notes_on_the_results": {"warnings": ["In the slab of ZnV₂O₆, the elements' potentials have shifted from the bulk's by amounts that differ by 0.29 eV, and their mean places its edges.", "The gap is broken only by edges that were corrected afterwards, with no charge allowed to follow.", "The joined cell has next to no gap in r²SCAN, so the offsets depend on how the states there are filled.", "The joined cell has rearranged, moving an atom of Mg in SrMg₂Bi₂ by 1.3 Å, and another search could end elsewhere.", "The comparison with measurements had no search of the whole zone, and took every spin–orbit shift from r²SCAN, so it doesn't test how the edges of SrMg₂Bi₂ are found here."]}, "run_times": ["structure search with the learned potential PET-MAD and D3 (240 atoms): 451 s on 16 vCPUs (Intel Xeon).", "r²SCAN+rVV10 potentials and edges of a bulk crystal in our DFT code, 2 runs (5 to 9 atoms): 5 to 8 s each on 16 vCPUs (AMD EPYC).", "HSE06 band edges of a bulk crystal in our DFT code, 2 runs (5 to 9 atoms): 9 to 10 s each on 16 vCPUs (AMD EPYC).", "r²SCAN+rVV10 relaxation of a slab in our DFT code, 3 runs (60 to 240 atoms): 72 to 902 s each on 16 vCPUs (AMD EPYC).", "r²SCAN+rVV10 single point of a slab in our DFT code (240 atoms): 569 s on 60 vCPUs (Intel Xeon).", "r²SCAN+rVV10 single point of a slab in our DFT code, 2 runs (60 to 180 atoms): 80 to 279 s each on 16 vCPUs (AMD EPYC).", "HSE06 band edges of SrMg₂Bi₂, at listed points and over the zone, in our DFT code (5 atoms): 22 s on 16 vCPUs (Intel Xeon).", "HSE06 band edges of SrMg₂Bi₂ over the zone, without and with spin–orbit coupling, each started from r²SCAN, in our DFT code (5 atoms): 219 s on 16 vCPUs (Intel Xeon).", "HSE06 band edges of ZnV₂O₆, at listed points and over the zone, in our DFT code (9 atoms): 15 s on 16 vCPUs (Intel Xeon)."]}